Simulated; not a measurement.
{"formula": "CuCmOS", "space_group": "P4/nmm", "property": "magnetic ground state among collinear orders", "method": {"name": "r²SCAN", "program": "dft", "known_error": "On compounds of Ce, Yb and the actinides in our tests, it told rightly whether a magnet has a net moment or is an antiferromagnet in 29 of 41, and gave moments to 30 of 43 that have no magnetic order."}, "notes": ["The moments are spins alone, and a site's is that within a sphere whose radius is about 0.4 of its atom's shortest bond.", "The values with spin–orbit coupling rest on a further run, with no atom moved and the spins started along c. All the others leave it out.", "Nearly all the compounds of Cm from which the hull is built are copies of like elements' compounds, so a missing competing phase is likelier than usual.", "The fillings of the 5f orbitals in these states weren't compared, so some of the difference between them may not be a coupling of the spins.", "The gap in r²SCAN is typically 20 to 30% too narrow, by our tests."], "caution": "Some of these results are doubtful; see the notes after them.", "values": {"magnetic_order": "antiferromagnetic", "kind_of_order_is_decided_in_this_method": true, "net_moment_μB_per_formula_unit": 0.0, "site_moments_μB": {"Cm": [6.31, -6.31]}, "with_spin_orbit": {"sizes_of_spin_moments_μB": {"Cm": 6.14}}, "without_it_on_the_same_k_points": {"sizes_of_spin_moments_μB": {"Cm": 6.31}}, "list_of_orders": [{"order": "the ground state's order (spins opposed in half of the Cm–Cm pairs at 3.70 Å, all at 3.88 Å and half at 6.55 Å)", "energy_meV_per_magnetic_atom": -26}, {"order": "spins opposed in all of the Cm–Cm pairs at 3.70 Å, none at 3.88 Å and all at 6.55 Å", "energy_meV_per_magnetic_atom": -21}, {"order": "spins opposed in all of the Cm–Cm pairs at 3.70 Å, none at 3.88 Å and none at 6.55 Å", "energy_meV_per_magnetic_atom": -21}, {"order": "spins opposed in half of the Cm–Cm pairs at 3.70 Å, half at 3.88 Å and half at 6.55 Å", "energy_meV_per_magnetic_atom": -18.4}, {"order": "parallel spins", "energy_meV_per_magnetic_atom": 0}]}, "structure": {"origin_choice": 2, "cell": {"a": 3.877, "c": 8.43}, "sites": [["Cu", "2a", 0.75, 0.25, 0], ["Cm", "2c", 0.25, 0.25, 0.3528], ["O", "2b", 0.75, 0.25, 0.5], ["S", "2c", 0.25, 0.25, 0.8329]], "relaxed_in": "r²SCAN", "starting_structure": "a guess, made by putting other elements into another crystal's structure, with its cell estimated from like compounds, by learned potentials and a fit to DFT's volumes"}, "ground_state": {"method": "r²SCAN", "program": "dft", "energy_above_hull_meV_per_atom": 4}, "notes_on_the_results": {"notes": ["By their coarse meshes of k-points, the list's energies can be several meV off.", "Spins are opposed in half of the Cm–Cm pairs at 3.70 Å and in all at 3.88 Å. The spins form alternating (110) layers, 2.7 Å apart.", "This is the lowest state found from six collinear starts. The list's distances and energies, per Cm, are from rougher runs with fewer k-points, on the structure relaxed from parallel spins. With the full k-points, and relaxed only where that promised a gain, this state lies 26 meV per Cm below parallel spins. Relaxing this order promised next to no gain, so its structure is the one to which the parallel start relaxed. The list leaves out further states, from −1.0 up."]}}